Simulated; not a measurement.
{"property": "segregation of a dopant, solute or vacancy to a planar fault", "host": "AlN", "host_structure": "wurtzite", "fault": "I1 stacking fault on (0 0 0 1)", "guest": "Bi on a site of N, neutral", "series": ["Guests on sites of N at the I1 stacking fault on (0 0 0 1) in wurtzite AlN"], "definition": "A segregation energy is that of the cell with the guest at a site, less that with it at the reference, 13.4 Å from the fault's middle. A negative one means that the fault binds the guest. The record is for this charge alone, which needn't be the stable one.", "method": "r²SCAN, with plane waves and PAW, in a fixed periodic cell of 264 sites, in which the faults lie 27 Å apart and the guest 10.8 Å from its images. The learned potential PET-MAD, which knows no charge, relaxed 24 starts, with the guest or its neighbours pushed off each site. r²SCAN relaxed every atom, from each ideal site and from a form off it, shaken and without symmetry. The plane waves faded out smoothly about a cutoff of 510 eV, with Gaussian smearing of 0.01 eV, and energies are taken to zero width. The k-mesh was 2×2×1, shifted off Γ. The DFT code's search for lower electronic states ran on each final structure, and included magnetic ones. HSE06 and PBEsol repeated the main sites as single points on r²SCAN's structures, at 480 and 480 eV. The structures were scaled by 1.002 for PBEsol, which brings the pure host to that functional's own volume. There is no spin–orbit coupling, and no vibration or temperature. Neighbours are listed out to 2.30 Å, or to 1.22 times the nearest one's distance if that is more.", "known_errors": "No segregation energy has been checked against a measurement. Wider or longer cells moved ten guests' energies by 0.003 eV (3%) on average, and at most by 0.019. A search with about three times the starts, and harder shakes, changed one of 32 cases drawn at random by over 0.01 eV: an interstitial H, by 0.08. None of those guests had a lone pair.", "segregation_energy_on_the_site_nearest_the_fault's_middle_eV": {"r2SCAN": -0.334, "HSE06": -0.341, "PBEsol": -0.31}, "agreement": "The methods agree on the sign. They span 0.031, or 9% of their mean size.", "sites": [{"height_ang": 0.95, "segregation_energy_eV": {"r2SCAN": -0.334, "HSE06": -0.341, "PBEsol": -0.31}, "r2SCAN": {"without_the_guest": {"stacking": "cubic", "neighbours_ang": "3 Al at 1.893, 1 Al at 1.911", "bader_charge_e": -2.5}, "neighbours_ang": "3 Al at 2.394, 1 Al at 2.440", "move_off_the_site_ang": 0.18, "bader_charge_e": -2.12, "gap_on_a_mesh_that_misses_the_band_edges_eV": 3.03}}, {"height_ang": -1.55, "segregation_energy_eV": {"r2SCAN": -0.139, "HSE06": -0.151, "PBEsol": -0.139}, "r2SCAN": {"without_the_guest": {"stacking": "hexagonal", "neighbours_ang": "3 Al at 1.889, 1 Al at 1.899", "bader_charge_e": -2.5}, "neighbours_ang": "3 Al at 2.387, 1 Al at 2.444", "move_off_the_site_ang": 0.12, "bader_charge_e": -2.11, "gap_on_a_mesh_that_misses_the_band_edges_eV": 2.83}}, {"height_ang": 3.45, "segregation_energy_eV": {"r2SCAN": 0.197}, "r2SCAN": {"without_the_guest": {"stacking": "hexagonal", "neighbours_ang": "3 Al at 1.889, 1 Al at 1.898", "bader_charge_e": -2.5}, "neighbours_ang": "3 Al at 2.384, 1 Al at 2.393", "move_off_the_site_ang": 0.04, "bader_charge_e": -2.16, "gap_on_a_mesh_that_misses_the_band_edges_eV": 3.36}}, {"height_ang": -4.04, "segregation_energy_eV": {"r2SCAN": 0.003}, "r2SCAN": {"without_the_guest": {"stacking": "hexagonal", "neighbours_ang": "3 Al at 1.889, 1 Al at 1.898", "bader_charge_e": -2.5}, "neighbours_ang": "3 Al at 2.392, 1 Al at 2.439", "move_off_the_site_ang": 0.15, "bader_charge_e": -2.13, "gap_on_a_mesh_that_misses_the_band_edges_eV": 3.16}}, {"height_ang": -11.52, "segregation_energy_eV": {"r2SCAN": 0.0}, "r2SCAN": {"without_the_guest": {"stacking": "hexagonal", "neighbours_ang": "3 Al at 1.889, 1 Al at 1.898", "bader_charge_e": -2.5}, "neighbours_ang": "3 Al at 2.392, 1 Al at 2.439", "move_off_the_site_ang": 0.15, "bader_charge_e": -2.13, "gap_on_a_mesh_that_misses_the_band_edges_eV": 3.33}}, {"height_ang": 13.41, "role": "the reference", "stands_at_eV": 0.0, "r2SCAN": {"without_the_guest": {"stacking": "hexagonal", "neighbours_ang": "3 Al at 1.889, 1 Al at 1.898", "bader_charge_e": -2.5}, "neighbours_ang": "3 Al at 2.392, 1 Al at 2.439", "move_off_the_site_ang": 0.15, "bader_charge_e": -2.13, "gap_on_a_mesh_that_misses_the_band_edges_eV": 3.36}}], "change_in_the_fault's_energy_for_each_percent_of_those_sites_mJ_per_m2": {"about": "It's an estimate for dilute guests spread at random, with no segregation. One part sums the energies on the 4 atomic planes of N nearest the fault, and is uncertain by about 0.4, from the reference alone. The other is from the fault's own stress, as each per cent changes the lattice by +0.417%, taken as alike along all axes.", "r2SCAN": 1.0, "its_parts": {"from_the_sites": -5.2, "from_the_lattice": 6.2}}, "relaxation_volume_at_the_reference_from_the_cell's_pressure_r2SCAN_ang3": 26.1, "clean_fault_r2SCAN": {"energy_mJ_per_m2": 105, "expansion_along_the_normal_ang": 0.036, "volume_for_each_site_ang3": 10.42}, "perfect_crystal_r2SCAN": {"space_group": "P6_3mc (186)", "unstrained_cell_to_which_the_indices_refer": {"a_ang": 3.107, "b_ang": 3.107, "c_ang": 4.979, "alpha": 90.0, "beta": 90.0, "gamma": 120.0}, "bulk_modulus_at_fixed_shape_and_sites_GPa": 211, "unstrained_gap_eV": 4.91}, "structures_r2SCAN": {"about": "The atoms are those nearest the guest, in Å from it, with z along the fault's normal.", "cell_ang": [[9.321, -5.382, 0.0], [0.0, 10.763, 0.0], [-1.554, 0.897, 27.42]], "at_a_height_of_0.95_ang": ["Bi 0.000 0.000 0.000", "Al -1.913 1.104 0.923", "Al 1.913 1.104 0.924", "Al 0.000 -2.209 0.923", "Al 0.000 0.000 -2.440", "N 0.000 1.899 -2.490", "N -1.645 -0.950 -2.490", "N 1.645 -0.950 -2.490", "Al 0.000 0.000 3.181", "N 1.629 2.806 0.185", "N 3.245 0.008 0.185", "N -1.616 -2.814 0.185", "N 1.616 -2.814 0.185", "N -3.245 0.008 0.185", "N -1.629 2.806 0.185", "N -1.635 0.944 2.782", "N 1.635 0.944 2.782", "N 0.000 -1.888 2.782"], "at_the_reference": ["Bi 0.000 0.000 0.000", "Al -1.912 -1.104 0.919", "Al 0.000 2.208 0.919", "Al 1.912 -1.104 0.919", "Al 0.000 0.000 -2.439", "N 1.642 -0.948 -2.521", "N -1.642 -0.948 -2.521", "N 0.000 1.895 -2.521", "Al 0.000 0.000 3.168", "N 1.595 2.820 0.158", "N -1.595 2.820 0.158", "N 3.240 -0.029 0.158", "N -1.645 -2.791 0.158", "N 1.645 -2.791 0.158", "N -3.240 -0.029 0.158", "N 0.000 1.888 2.768", "N -1.635 -0.944 2.768", "N 1.635 -0.944 2.768"]}, "run_times": ["r²SCAN relaxation of the perfect crystal, in the DFT code (4 atoms): 10 s on 8 vCPUs (AMD EPYC).", "r²SCAN relaxation of a fault, with single points of it and of the perfect crystal, in the DFT code (22 atoms): 43 s on 16 vCPUs (AMD EPYC).", "a search of a guest's sites and forms on the learned potential PET-MAD (264 atoms): 334 s on 16 vCPUs (AMD EPYC).", "r²SCAN runs of the wide cell without a guest, in the DFT code, 2 runs (264 atoms): 22 to 72 s each on 16 vCPUs (AMD EPYC).", "r²SCAN relaxation and single point of a guest at one site, in the DFT code, 12 runs (264 atoms): 207 to 471 s each on 16 vCPUs (AMD EPYC, Intel Xeon).", "HSE06 single points on r²SCAN's structures, in the DFT code (264 atoms): 1,878 s on 32 vCPUs (AMD EPYC 9755).", "PBEsol search for the perfect crystal's volume, in the DFT code (4 atoms): 4 s on 8 vCPUs (AMD EPYC).", "PBEsol single points on r²SCAN's structures, in the DFT code, 3 runs (264 atoms): 149 to 253 s each on 16 vCPUs (AMD EPYC 9755, Intel Xeon)."]}